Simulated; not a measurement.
{"material": "P-3c1 Mg₄Nb₂O₉(0001) on P4/nmm SnO(001)", "family": "junctions of semiconductors and insulators", "design": {"substrate": "SnO", "film": "Mg4Nb2O9", "fit": 1}, "method": "One abrupt interface between two stoichiometric slabs in vacuum, at 0 K, with the film strained to the substrate. Indices are on the axes of each space group's standard setting. Each crystal was relaxed beforehand in r²SCAN+rVV10 in VASP. The learned potential PET-MAD ranked its faces and endings, and with D3 chose the arrangement, and but for magnetic metals and some other magnets set the film's thinning and inner displacements and each slab's far face, which DFT holds as they are. r²SCAN+rVV10 in our DFT code (PAW, 480 eV, dipole correction) relaxed up to 6 Å on each side of the interface, and the same atoms of each slab alone, for up to three pairs of endings. The values are those of the pair with the highest work of separation less the cost of its two cuts, which is the potential's less what the bare slabs gain in DFT. Band edges are those of the unstrained bulk crystals in HSE06, plus any spin–orbit shift from r²SCAN in VASP, lined up by the atoms' potentials in each slab's middle, and followed to the interface along any field there.", "check_against_measurements": {"summary": "The valence offsets were compared with published measurements on 103 pairs, whatever face was measured, and the conduction offsets on 40, many of them derived from measured gaps. They were 0.91 and 0.93 eV off (root mean square). Half of the valence offsets were within 0.38 eV, but 19 missed by over 1 eV, and the worst by 3.9 eV. Sorted afterwards, those with a face that is said to be made neutral by a partly filled plane, or with a warning of a field, did no better than predicting no change, and those with a gap of over 6 eV were about 1.2 eV off. The work and the dipole are unchecked. About a fifth of the library was added after this comparison: most of its magnets, ordered alloys and semimetals, every crystal of over 24 atoms, and those with Pr, Nd or a noble gas.", "properties": {"valence offset": {"bar": "missed, with a mean error in a change of 0.92 eV, against a bar of 0.35 and 1.76 for predicting no change", "least_change_taken_as_resolved": "0.95 eV"}, "conduction offset": {"bar": "missed, with a mean error in a change of 0.70 eV, against a bar of 0.35 and 1.42 for predicting no change", "least_change_taken_as_resolved": "0.95 eV"}}}, "warnings": ["Only those faces of Mg₄Nb₂O₉ that have small cells were tried, so it may have one of lower energy.", "Nothing tests how far the two crystals would react in time, or whether this interface could be grown. Other faces, endings or oxygen contents can give very different values."], "caution": "Some of these results are doubtful; see the notes after them.", "substrate": {"formula": "SnO", "space_group": "P4/nmm", "lattice_lengths_A": [3.797, 3.797, 4.771], "face": "(001)", "cells_in_the_ending": 1, "outer_planes_before_relaxing": "Sn, O₂ at 1.2 Å, Sn at 2.3 Å", "on_the_relaxed_bare_face": "each element's outermost atom lies at a depth of 0.0 Å for Sn and 1.2 Å for O", "hse06_gap_eV": 0.24, "r2scan_rvv10_gap_without_spin_orbit_coupling_eV": -0.01, "spin_orbit_coupling_included": true, "bare_ionisation_energy_eV": 4.37, "bare_electron_affinity_eV": 4.13}, "film": {"formula": "Mg4Nb2O9", "space_group": "P-3c1", "lattice_lengths_A": [5.138, 5.138, 13.939], "face": "(0001)", "cells_in_the_ending": 1, "outer_planes_before_relaxing": "Mg, O₃ at 0.9 Å, Nb at 1.7 Å, Mg at 2.4 Å", "on_the_relaxed_bare_face": "each element's outermost atom lies at a depth of 0.0 Å for Mg, 0.3 Å for O and 1.0 Å for Nb", "note": "The lattice lengths are the unstrained crystal's, and the bare levels the strained film's.", "hse06_gap_eV": 5.25, "r2scan_rvv10_gap_without_spin_orbit_coupling_eV": 4.14, "spin_orbit_coupling_included": true, "bare_ionisation_energy_eV": 7.45, "bare_electron_affinity_eV": 2.21}, "fit": "3 cells of Mg₄Nb₂O₉(0001) on 5 of SnO(001), with [11-20] along [110], in 72.1 Å² and 235 atoms; the film is strained by +4.5% and +0.6% in the plane and −1.3% along its normal", "values": {"valence_offset_eV": -2.68, "conduction_offset_eV": 2.33, "work_of_separation_J_per_m2": 0.38, "shortest_distance_across_A": 3.01, "interface_dipole_eV": 0.4, "alignment": "straddling (type I), with the lower conduction edge in SnO and the higher valence edge in SnO"}, "standard_errors": {}, "definitions": {"valence_offset_eV": "The film's valence edge less the substrate's.", "conduction_offset_eV": "The film's conduction edge less the substrate's.", "work_of_separation_J_per_m2": "The energy to part the interface into two relaxed slabs, with the film still strained.", "shortest_distance_across_A": "The shortest distance between an atom of the substrate and one of the film.", "interface_dipole_eV": "How far joining raises the film's levels against the substrate's, from where a common vacuum level puts them."}, "search": ["the learned potential PET-MAD, with D3's dispersion, relaxed 32 placings, and has a work of separation of 0.44 J/m² for this one", "SnO ends, before relaxing and in one cell of its face, in Sn, O₂ at 1.2 Å, Sn at 2.3 Å", "Mg₄Nb₂O₉ ends, before relaxing and in one cell of its face, in Mg, O₃ at 0.9 Å, Nb at 1.7 Å, Mg at 2.4 Å"], "other_endings": [], "bonding": "shortest distance across 3.01 Å (Mg–Sn, the film's atom first); contacts within 1.17 times their covalent radii and 0.7 Å of both atoms' shortest: Mg–Sn 2.8 per nm² at 3.01–3.05 Å", "structure": {"cell_A": [[3.797, 3.797, 0.0], [-11.392, 7.594, 0.0], [0.0, 0.0, 57.6]], "symbols": "Sn O O Sn Sn O O Sn Sn O O Sn Sn O O Sn Sn O O Sn Sn O O Sn Sn O O Sn Sn O O Sn Sn O O Sn Sn O O Sn Sn O O Sn Sn O O Sn Sn O O Sn Sn O O Sn Sn O O Sn Sn O O Sn Sn O O Sn Sn O O Sn Sn O O Sn Sn O O Sn Sn O O Sn Sn O O Sn Sn O O Sn Sn O O Sn Sn O O Sn Mg O O O Nb Mg O O O Mg Nb O O O Mg Mg O O O Nb Mg O O O Mg Nb O O O Mg Mg O O O Nb Mg O O O Mg Nb O O O Mg Mg O O O Nb Mg O O O Mg Nb O O O Mg Mg O O O Nb Mg O O O Mg Nb O O O Mg Mg O O O Nb Mg O O O Mg Nb O O O Mg Mg O O O Nb Mg O O O Mg Nb O O O Mg Mg O O O Nb Mg O O O Mg Nb O O O Mg Mg O O O Nb Mg O O O Mg Nb O O O Mg", "substrate_atoms": 100, "positions_from_the_learned_potential_A": [[-7.6, 9.5, 7.04], [-7.6, 7.6, 8.2], [-5.7, 9.5, 8.2], [-5.7, 7.6, 9.35], [-7.59, 9.49, 11.94], [-7.59, 7.59, 13.09], [-5.7, 9.49, 13.09], [-5.7, 7.59, 14.25], [-7.59, 9.49, 16.71], [-7.59, 7.59, 17.87], [-5.7, 9.49, 17.87], [-5.7, 7.59, 19.02], [-7.59, 9.49, 21.48], [-7.59, 7.59, 22.64], [-5.7, 9.49, 22.64], [-5.7, 7.59, 23.79], [-7.57, 9.55, 26.54], [-7.54, 7.64, 27.65], [-5.65, 9.54, 27.69], [-5.67, 7.61, 28.78], [-3.8, 5.7, 7.04], [-3.8, 3.8, 8.2], [-1.9, 5.7, 8.2], [-1.9, 3.8, 9.35], [-3.8, 5.7, 11.94], [-3.8, 3.8, 13.09], [-1.9, 5.7, 13.09], [-1.9, 3.8, 14.25], [-3.8, 5.7, 16.71], [-3.8, 3.8, 17.87], [-1.9, 5.7, 17.87], [-1.9, 3.8, 19.02], [-3.8, 5.7, 21.48], [-3.8, 3.8, 22.64], [-1.9, 5.7, 22.64], [-1.9, 3.8, 23.79], [-3.85, 5.66, 26.44], [-3.89, 3.72, 27.68], [-2.0, 5.63, 27.68], [-1.94, 3.72, 28.71], [-7.6, 5.7, 7.04], [-3.8, 7.6, 8.2], [-5.7, 5.7, 8.2], [-5.7, 3.8, 9.35], [-7.59, 5.7, 11.94], [-3.8, 7.59, 13.09], [-5.7, 5.7, 13.09], [-1.9, 7.59, 14.25], [-7.59, 5.7, 16.71], [-3.8, 7.59, 17.87], [-5.7, 5.7, 17.87], [-1.9, 7.59, 19.02], [-7.59, 5.7, 21.48], [-3.8, 7.59, 22.64], [-5.7, 5.7, 22.64], [-1.9, 7.59, 23.79], [-7.63, 5.77, 26.46], [-3.81, 7.58, 27.48], [-5.71, 5.67, 27.59], [-2.0, 7.59, 28.69], [-0.0, 1.9, 7.04], [3.79, 3.8, 8.2], [1.89, 1.9, 8.2], [-9.5, 7.6, 9.35], [-0.0, 1.9, 11.94], [0.0, 0.0, 13.09], [1.9, 1.9, 13.09], [-9.49, 7.59, 14.25], [-0.0, 1.9, 16.71], [0.0, 0.0, 17.87], [1.9, 1.9, 17.87], [-9.49, 7.59, 19.02], [-0.0, 1.9, 21.48], [0.0, 0.0, 22.64], [1.9, 1.9, 22.64], [-9.49, 7.59, 23.79], [0.04, 1.87, 26.5], [0.03, 0.05, 27.72], [1.92, 1.95, 27.67], [-9.45, 7.63, 28.91], [-0.0, 5.7, 7.04], [-0.01, 3.8, 8.2], [-1.9, 1.9, 8.2], [1.89, 3.8, 9.35], [-0.0, 5.7, 11.94], [-0.0, 3.8, 13.09], [-1.9, 1.9, 13.09], [1.9, 3.8, 14.25], [-0.0, 5.7, 16.71], [-0.0, 3.8, 17.87], [-1.9, 1.9, 17.87], [1.9, 3.8, 19.02], [-0.0, 5.7, 21.48], [-0.0, 3.8, 22.64], [-1.9, 1.9, 22.64], [1.9, 3.8, 23.79], [-0.04, 5.64, 26.47], [-0.06, 3.79, 27.63], [-1.94, 1.89, 27.54], [1.89, 3.81, 28.85], [-8.74, 6.29, 50.56], [-6.78, 10.51, 50.36], [1.82, 1.93, 50.33], [-7.44, 7.66, 50.34], [0.52, 0.79, 49.58], [-7.95, 9.24, 49.0], [-6.2, 8.59, 48.07], [-9.43, 7.98, 48.08], [3.19, 3.51, 48.09], [-8.78, 6.25, 47.22], [0.49, 0.8, 46.58], [-7.55, 7.4, 45.78], [-4.69, 8.46, 45.8], [-6.55, 10.54, 45.79], [-7.95, 9.23, 44.87], [-8.81, 6.26, 44.39], [-9.2, 8.09, 43.48], [3.12, 3.23, 43.46], [-6.4, 8.74, 43.47], [0.48, 0.76, 42.7], [-7.96, 9.24, 41.97], [-6.74, 10.72, 41.19], [-7.31, 7.48, 41.19], [1.56, 1.85, 41.19], [-8.78, 6.26, 40.41], [0.47, 0.78, 39.68], [-6.14, 8.82, 38.91], [-7.19, 5.95, 38.92], [-9.28, 7.82, 38.91], [-7.96, 9.22, 38.0], [-8.79, 6.28, 37.51], [-6.82, 10.47, 36.6], [1.83, 1.94, 36.58], [-7.48, 7.68, 36.59], [0.5, 0.81, 35.77], [-7.95, 9.25, 35.29], [-6.32, 8.66, 34.21], [-9.36, 8.09, 34.27], [3.24, 3.4, 34.22], [-8.74, 6.29, 33.32], [0.52, 0.87, 32.74], [-7.48, 7.48, 32.04], [-4.63, 8.42, 32.04], [-6.56, 10.62, 32.03], [-7.87, 9.31, 32.62], [-3.67, 5.03, 50.56], [-5.51, 5.44, 50.36], [-4.51, 8.26, 50.33], [-2.37, 6.39, 50.34], [-5.81, 7.12, 49.58], [-2.88, 7.97, 49.0], [-4.93, 3.52, 48.07], [-4.37, 6.72, 48.08], [-6.93, 6.04, 48.09], [-3.71, 4.98, 47.22], [-5.84, 7.13, 46.58], [-2.49, 6.14, 45.78], [-3.42, 3.4, 45.8], [-5.28, 5.48, 45.79], [-2.88, 7.96, 44.87], [-3.74, 5.0, 44.39], [-4.14, 6.82, 43.48], [-7.0, 5.76, 43.46], [-5.14, 3.68, 43.47], [-5.85, 7.09, 42.7], [-2.9, 7.97, 41.97], [-5.47, 5.66, 41.19], [-2.24, 6.21, 41.19], [-4.77, 8.18, 41.19], [-3.72, 4.99, 40.41], [-5.86, 7.11, 39.68], [-4.87, 3.76, 38.91], [-2.13, 4.69, 38.92], [-4.21, 6.55, 38.91], [-2.9, 7.95, 38.0], [-3.73, 5.01, 37.51], [-5.56, 5.41, 36.6], [-4.5, 8.27, 36.58], [-2.41, 6.41, 36.59], [-5.82, 7.09, 35.79], [-2.92, 7.98, 35.12], [-4.96, 3.53, 34.32], [-4.39, 6.78, 34.32], [-6.9, 6.06, 34.32], [-3.73, 5.0, 33.37], [-5.8, 7.14, 32.76], [-2.47, 6.16, 32.05], [-3.45, 3.36, 32.06], [-5.32, 5.49, 32.03], [-2.84, 7.98, 31.51], [1.39, 3.76, 50.56], [-0.45, 4.18, 50.36], [-3.25, 3.2, 50.33], [-1.11, 1.33, 50.34], [-0.75, 5.86, 49.58], [-1.62, 2.91, 49.0], [0.13, 2.26, 48.07], [0.69, 5.45, 48.08], [-1.87, 4.77, 48.09], [1.35, 3.72, 47.22], [-0.78, 5.87, 46.58], [-1.22, 1.07, 45.78], [1.64, 2.14, 45.8], [-0.22, 4.22, 45.79], [-1.62, 2.9, 44.87], [1.32, 3.73, 44.39], [0.93, 5.56, 43.48], [-1.94, 4.5, 43.46], [-0.07, 2.42, 43.47], [-0.78, 5.83, 42.7], [-1.63, 2.91, 41.97], [-0.41, 4.39, 41.19], [-0.98, 1.15, 41.19], [-3.5, 3.12, 41.19], [1.35, 3.73, 40.41], [-0.8, 5.85, 39.68], [0.19, 2.5, 38.91], [2.94, 3.42, 38.92], [0.85, 5.29, 38.91], [-1.63, 2.89, 38.0], [1.33, 3.75, 37.51], [-0.49, 4.14, 36.6], [-3.23, 3.21, 36.58], [-1.15, 1.35, 36.59], [-0.76, 5.85, 35.81], [-1.67, 2.92, 35.12], [0.08, 2.22, 34.32], [0.69, 5.47, 34.33], [-1.88, 4.78, 34.32], [1.35, 3.79, 33.33], [-0.79, 5.87, 32.82], [-1.17, 1.21, 32.0], [1.7, 2.14, 32.06], [-0.25, 4.25, 32.05], [-1.65, 3.01, 31.54]], "relaxed_positions_A": [[-7.6, 9.5, 7.04], [-7.6, 7.6, 8.2], [-5.7, 9.5, 8.2], [-5.7, 7.6, 9.35], [-7.59, 9.49, 11.94], [-7.59, 7.59, 13.09], [-5.7, 9.49, 13.09], [-5.7, 7.59, 14.25], [-7.59, 9.49, 16.71], [-7.59, 7.59, 17.87], [-5.7, 9.49, 17.87], [-5.7, 7.59, 19.02], [-7.59, 9.49, 21.48], [-7.59, 7.59, 22.64], [-5.7, 9.49, 22.64], [-5.7, 7.59, 23.79], [-7.58, 9.54, 26.37], [-7.56, 7.62, 27.47], [-5.67, 9.52, 27.52], [-5.7, 7.6, 28.64], [-3.8, 5.7, 7.04], [-3.8, 3.8, 8.2], [-1.9, 5.7, 8.2], [-1.9, 3.8, 9.35], [-3.8, 5.7, 11.94], [-3.8, 3.8, 13.09], [-1.9, 5.7, 13.09], [-1.9, 3.8, 14.25], [-3.8, 5.7, 16.71], [-3.8, 3.8, 17.87], [-1.9, 5.7, 17.87], [-1.9, 3.8, 19.02], [-3.8, 5.7, 21.48], [-3.8, 3.8, 22.64], [-1.9, 5.7, 22.64], [-1.9, 3.8, 23.79], [-3.84, 5.66, 26.32], [-3.87, 3.74, 27.56], [-1.97, 5.64, 27.56], [-1.93, 3.73, 28.59], [-7.6, 5.7, 7.04], [-3.8, 7.6, 8.2], [-5.7, 5.7, 8.2], [-5.7, 3.8, 9.35], [-7.59, 5.7, 11.94], [-3.8, 7.59, 13.09], [-5.7, 5.7, 13.09], [-1.9, 7.59, 14.25], [-7.59, 5.7, 16.71], [-3.8, 7.59, 17.87], [-5.7, 5.7, 17.87], [-1.9, 7.59, 19.02], [-7.59, 5.7, 21.48], [-3.8, 7.59, 22.64], [-5.7, 5.7, 22.64], [-1.9, 7.59, 23.79], [-7.63, 5.74, 26.3], [-3.82, 7.57, 27.38], [-5.72, 5.66, 27.44], [-1.99, 7.6, 28.58], [-0.0, 1.9, 7.04], [3.79, 3.8, 8.2], [1.89, 1.9, 8.2], [-9.5, 7.6, 9.35], [0.0, 1.9, 11.94], [0.0, 0.0, 13.09], [1.9, 1.9, 13.09], [-9.49, 7.59, 14.25], [0.0, 1.9, 16.71], [0.0, 0.0, 17.87], [1.9, 1.9, 17.87], [-9.49, 7.59, 19.02], [0.0, 1.9, 21.48], [0.0, 0.0, 22.64], [1.9, 1.9, 22.64], [-9.49, 7.59, 23.79], [0.02, 1.87, 26.34], [0.02, 0.03, 27.55], [1.91, 1.93, 27.49], [-9.46, 7.62, 28.72], [-0.0, 5.7, 7.04], [-0.01, 3.8, 8.2], [-1.9, 1.9, 8.2], [1.89, 3.8, 9.35], [0.0, 5.7, 11.94], [0.0, 3.8, 13.09], [-1.9, 1.9, 13.09], [1.9, 3.8, 14.25], [0.0, 5.7, 16.71], [0.0, 3.8, 17.87], [-1.9, 1.9, 17.87], [1.9, 3.8, 19.02], [0.0, 5.7, 21.48], [0.0, 3.8, 22.64], [-1.9, 1.9, 22.64], [1.9, 3.8, 23.79], [-0.04, 5.65, 26.35], [-0.06, 3.78, 27.49], [-1.94, 1.88, 27.43], [1.89, 3.79, 28.7], [-8.72, 6.3, 50.49], [-6.76, 10.51, 50.28], [1.83, 1.94, 50.26], [-7.42, 7.66, 50.27], [0.54, 0.8, 49.5], [-7.93, 9.24, 48.92], [-6.18, 8.59, 47.99], [-9.41, 7.99, 48.01], [3.21, 3.51, 48.01], [-8.76, 6.25, 47.15], [0.51, 0.81, 46.5], [-7.53, 7.41, 45.71], [-4.67, 8.47, 45.72], [-6.53, 10.55, 45.71], [-7.93, 9.23, 44.8], [-8.79, 6.27, 44.31], [-9.18, 8.1, 43.4], [3.14, 3.24, 43.39], [-6.39, 8.75, 43.39], [0.5, 0.77, 42.62], [-7.94, 9.25, 41.9], [-6.72, 10.73, 41.12], [-7.29, 7.49, 41.11], [1.58, 1.86, 41.11], [-8.76, 6.26, 40.33], [0.48, 0.79, 39.61], [-6.12, 8.83, 38.83], [-7.17, 5.96, 38.84], [-9.26, 7.82, 38.83], [-7.94, 9.22, 37.92], [-8.77, 6.29, 37.43], [-6.8, 10.48, 36.52], [1.85, 1.95, 36.51], [-7.46, 7.68, 36.52], [0.52, 0.82, 35.69], [-7.93, 9.26, 35.23], [-6.3, 8.67, 34.14], [-9.34, 8.11, 34.19], [3.26, 3.42, 34.15], [-8.72, 6.31, 33.24], [0.53, 0.88, 32.66], [-7.46, 7.49, 31.96], [-4.6, 8.44, 31.97], [-6.55, 10.63, 31.97], [-7.86, 9.31, 32.57], [-3.66, 5.03, 50.49], [-5.5, 5.45, 50.28], [-4.5, 8.27, 50.26], [-2.36, 6.4, 50.27], [-5.79, 7.13, 49.5], [-2.87, 7.98, 48.92], [-4.92, 3.53, 47.99], [-4.35, 6.72, 48.01], [-6.91, 6.05, 48.01], [-3.7, 4.99, 47.15], [-5.82, 7.14, 46.5], [-2.47, 6.14, 45.71], [-3.4, 3.41, 45.72], [-5.26, 5.49, 45.71], [-2.86, 7.97, 44.8], [-3.73, 5.0, 44.31], [-4.12, 6.83, 43.4], [-6.99, 5.77, 43.39], [-5.12, 3.69, 43.39], [-5.83, 7.1, 42.62], [-2.88, 7.98, 41.9], [-5.46, 5.67, 41.12], [-2.23, 6.22, 41.11], [-4.75, 8.19, 41.11], [-3.7, 5.0, 40.33], [-5.84, 7.12, 39.61], [-4.85, 3.77, 38.83], [-2.11, 4.7, 38.84], [-4.2, 6.56, 38.83], [-2.88, 7.96, 37.92], [-3.71, 5.02, 37.43], [-5.54, 5.41, 36.52], [-4.48, 8.28, 36.51], [-2.39, 6.42, 36.52], [-5.81, 7.1, 35.71], [-2.9, 7.99, 35.05], [-4.94, 3.54, 34.24], [-4.37, 6.79, 34.24], [-6.88, 6.07, 34.24], [-3.71, 5.01, 33.29], [-5.78, 7.16, 32.69], [-2.44, 6.16, 31.96], [-3.44, 3.38, 31.98], [-5.29, 5.51, 31.95], [-2.8, 7.99, 31.49], [1.41, 3.77, 50.49], [-0.43, 4.18, 50.28], [-3.23, 3.2, 50.26], [-1.09, 1.34, 50.27], [-0.73, 5.86, 49.5], [-1.6, 2.91, 48.92], [0.15, 2.27, 47.99], [0.71, 5.46, 48.01], [-1.85, 4.78, 48.01], [1.37, 3.72, 47.15], [-0.76, 5.87, 46.5], [-1.21, 1.08, 45.71], [1.66, 2.14, 45.72], [-0.2, 4.22, 45.71], [-1.6, 2.9, 44.8], [1.34, 3.74, 44.31], [0.94, 5.57, 43.4], [-1.92, 4.5, 43.39], [-0.06, 2.42, 43.39], [-0.77, 5.83, 42.62], [-1.61, 2.92, 41.9], [-0.39, 4.4, 41.12], [-0.96, 1.16, 41.11], [-3.49, 3.13, 41.11], [1.36, 3.73, 40.33], [-0.78, 5.85, 39.61], [0.21, 2.5, 38.83], [2.95, 3.43, 38.84], [0.87, 5.29, 38.83], [-1.61, 2.89, 37.92], [1.35, 3.75, 37.43], [-0.48, 4.15, 36.52], [-3.21, 3.22, 36.51], [-1.13, 1.35, 36.52], [-0.75, 5.86, 35.73], [-1.65, 2.93, 35.06], [0.1, 2.23, 34.24], [0.71, 5.48, 34.25], [-1.86, 4.78, 34.24], [1.37, 3.8, 33.24], [-0.77, 5.89, 32.75], [-1.15, 1.22, 31.92], [1.71, 2.15, 31.98], [-0.23, 4.27, 31.97], [-1.63, 3.04, 31.5]], "largest_force_eV_per_A": 0.055}, "notes_on_the_results": {"warnings": ["r²SCAN all but closes SnO's gap, so its edges are less sure.", "The joined cell has rearranged, moving an atom of Mg in Mg₄Nb₂O₉ by 1.5 Å, and another search could end elsewhere.", "Alone, the slab of Mg₄Nb₂O₉ has rearranged, moving an atom of Mg by 1.4 Å, much as in the joined cell. Its bare levels are that slab's, and the work is measured against it."]}, "run_times": ["structure search with the learned potential PET-MAD and D3 (235 atoms): 354 s on 16 vCPUs (Intel Xeon).", "r²SCAN+rVV10 potentials and edges of a bulk crystal in our DFT code, 2 runs (4 to 30 atoms): 7 to 8 s each on 16 vCPUs (AMD EPYC, Intel Xeon).", "HSE06 band edges of a bulk crystal in our DFT code (4 atoms): 8 s on 16 vCPUs (AMD EPYC).", "HSE06 band edges of a bulk crystal in our DFT code (30 atoms): 11 s on 60 vCPUs (AMD EPYC).", "r²SCAN+rVV10 relaxation of a slab in our DFT code, 3 runs (100 to 235 atoms): 151 to 1,577 s each on 16 vCPUs (AMD EPYC).", "r²SCAN+rVV10 single point of a slab in our DFT code, 3 runs (100 to 235 atoms): 75 to 338 s each on 16 vCPUs (AMD EPYC, Intel Xeon)."]}